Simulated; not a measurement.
{"material": "Fm-3m Pd(110) on Fm-3m ThO₂(111)", "family": "metals on semiconductors and insulators", "design": {"substrate": "ThO2", "film": "Pd", "fit": 1}, "method": "One abrupt interface between two stoichiometric slabs in vacuum, at 0 K, with the film strained to the substrate. Indices are on the axes of each space group's standard setting. Each crystal was relaxed beforehand in r²SCAN+rVV10 in VASP. The learned potential PET-MAD ranked its faces and endings, and with D3 chose the arrangement, and but for magnetic metals and some other magnets set the film's thinning and inner displacements and each slab's far face, which DFT holds as they are. r²SCAN+rVV10 in our DFT code (PAW, 480 eV, dipole correction) relaxed up to 6 Å on each side of the interface, and the same atoms of each slab alone, for up to three pairs of endings. The values are those of the pair with the highest work of separation less the cost of its two cuts, which is the potential's less what the bare slabs gain in DFT. Band edges are those of the unstrained bulk crystals in HSE06, plus any spin–orbit shift from r²SCAN in VASP, lined up by the atoms' potentials in each slab's middle, and followed to the interface along any field there.", "check_against_measurements": {"summary": "The barriers were compared with published measurements on 249 pairs, whatever face was measured and with a pair's two barriers related by its measured gap, and were 0.45 eV off for electrons and 0.53 for holes (root mean square), with the largest misses on wide gaps. Their differences between two substrates under one metal beat predicting none, though for electrons only narrowly without the gaps of over 5 eV, but those between two metals on one substrate didn't: they were 0.44 eV off against 0.38, though 70% of those measured at 0.2 eV or more had the right sign. The works were compared with those of 62 pairs, mostly from liquid drops on ceramics or glass and then raised by 28% (the median by which the solid metals' calculated surface energies exceed their liquids' measured surface tensions), and were 0.76 J/m² too high on average, most of all on nitrides, SiC and diamond, and their differences were worse than predicting none (1.04 against 0.54 J/m²). The dipole is unchecked. Where two metals' barriers were calculated to differ by 0.65 eV or more, the measured difference was typically a third of that, so a ranking of metals is the calculation's, and may not hold in real contacts. The 25 electron barriers that were calculated at 0.6 eV or less, with 1.5 eV or more for holes, were 0.5 eV too low on average. About a fifth of the library was added after this comparison: most of its magnets, ordered alloys and semimetals, every crystal of over 24 atoms, and those with Pr, Nd or a noble gas. Eleven electron barriers with those metals, seven of them Cr's, were then 0.77 eV off, or 0.43 without Cr on BN, which was 2.2 eV too low. Three more were stopped unfinished.", "properties": {"electron barrier": {"bar": "missed, with an error in a change of substrate of 0.63 eV, against a bar of 0.40 and 1.31 for predicting no change", "least_change_taken_as_resolved": "0.65 eV"}, "hole barrier": {"bar": "missed, with an error in a change of substrate of 0.80 eV, against a bar of 0.40 and 1.71 for predicting no change", "least_change_taken_as_resolved": "0.8 eV"}}, "failed": {"a barrier's change between two metals on one substrate": "an error of 0.44 eV, against a bar of 0.40 and 0.38 for predicting no change", "work of separation": "an error in a change of 1.04 J/m², against a bar of 0.45 and 0.54 for predicting no change"}}, "known_limit": "Against measurements of liquid metals on crystals with a gap, this method's works of separation did worse than predicting no change. They are those of ideal, clean faces, and can be many times the measured ones, above all on diamond, SiC and nitrides. Our DFT code often warns that a k-mesh, which is shifted off Γ, lacks the crystal's symmetry. For 107 bulk crystals with that warning, the HSE06 gaps were within 0.1 eV of VASP's. Its effect on the slabs is untested.", "warnings": ["Nothing tests how far the two crystals would react in time, or whether this interface could be grown. Other faces, endings or oxygen contents can give very different values."], "substrate": {"formula": "ThO2", "space_group": "Fm-3m", "lattice_lengths_A": [5.59, 5.59, 5.59], "face": "(111)", "cells_in_the_ending": 1, "outer_planes_before_relaxing": "O, Th at 0.8 Å, O at 1.6 Å", "on_the_relaxed_bare_face": "each element's outermost atom lies at a depth of 0.0 Å for O and 0.8 Å for Th", "hse06_gap_eV": 6.03, "r2scan_rvv10_gap_without_spin_orbit_coupling_eV": 4.88, "spin_orbit_coupling_included": true, "bare_ionisation_energy_eV": 6.94, "bare_electron_affinity_eV": 0.91}, "film": {"formula": "Pd", "space_group": "Fm-3m", "lattice_lengths_A": [3.897, 3.897, 3.897], "face": "(110)", "cells_in_the_ending": 1, "outer_planes_before_relaxing": "Pd, Pd at 1.4 Å, Pd at 2.8 Å", "note": "The lattice lengths are the unstrained crystal's, and the bare levels the strained film's.", "bare_work_function_eV": 4.85}, "fit": "5 cells of Pd(110) on 4 of ThO₂(111), with [001] along [10-1], in 54.1 Å² and 117 atoms; the film is strained by +1.4% and −0.6% in the plane and −0.3% along its normal", "values": {"electron_barrier_eV": 2.94, "hole_barrier_eV": 3.09, "work_of_separation_J_per_m2": 1.48, "shortest_distance_across_A": 2.14, "interface_dipole_eV": 1.0}, "standard_errors": {}, "definitions": {"electron_barrier_eV": "The substrate's conduction edge less the Fermi level.", "hole_barrier_eV": "The Fermi level less the substrate's valence edge.", "work_of_separation_J_per_m2": "The energy to part the interface into two relaxed slabs, with the film still strained.", "shortest_distance_across_A": "The shortest distance between an atom of the substrate and one of the film.", "interface_dipole_eV": "How far joining raises the film's levels against the substrate's, from where a common vacuum level puts them."}, "search": ["the learned potential PET-MAD, with D3's dispersion, relaxed 32 placings, and has a work of separation of 1.51 J/m² for this one", "ThO₂ ends, before relaxing and in one cell of its face, in O, Th at 0.8 Å, O at 1.6 Å"], "other_endings": [], "bonding": "shortest distance across 2.14 Å (Pd–O, the film's atom first); contacts within 1.17 times their covalent radii and 0.7 Å of both atoms' shortest: Pd–O 7.4 per nm² at 2.14–2.24 Å, Pd–Th 3.7 per nm² at 2.91–2.94 Å", "structure": {"cell_A": [[3.952, 0.0, 0.0], [0.0, 13.692, 0.0], [0.0, 0.0, 43.2]], "symbols": "O Th O O Th O O Th O O Th O O Th O O Th O O Th O O Th O O Th O O Th O O Th O O Th O O Th O O Th O O Th O O Th O O Th O O Th O O Th O O Th O O Th O O Th O O Th O O Th O Pd Pd Pd Pd Pd Pd Pd Pd Pd Pd Pd Pd Pd Pd Pd Pd Pd Pd Pd Pd Pd Pd Pd Pd Pd Pd Pd Pd Pd Pd Pd Pd Pd Pd Pd Pd Pd Pd Pd Pd Pd Pd Pd Pd Pd", "substrate_atoms": 72, "positions_from_the_learned_potential_A": [[3.95, 0.0, 6.5], [1.97, 1.14, 7.24], [3.95, 2.28, 8.08], [1.98, 1.14, 9.59], [3.95, 2.28, 10.41], [0.0, 13.69, 11.22], [0.0, 2.28, 12.84], [0.0, 13.69, 13.65], [1.98, 1.14, 14.45], [0.0, 13.69, 16.07], [1.98, 1.14, 16.87], [0.0, 2.28, 17.68], [1.98, 1.13, 19.28], [0.0, 2.28, 20.11], [0.01, 13.69, 20.9], [0.01, 2.28, 22.44], [0.04, 0.01, 23.31], [2.0, 1.17, 23.99], [1.97, 3.42, 6.5], [3.95, 4.56, 7.24], [1.98, 5.71, 8.08], [0.0, 4.56, 9.59], [1.97, 5.7, 10.41], [1.98, 3.42, 11.22], [1.98, 5.7, 12.84], [1.98, 3.42, 13.65], [0.0, 4.56, 14.45], [1.98, 3.42, 16.07], [0.0, 4.56, 16.87], [1.98, 5.7, 17.68], [0.0, 4.57, 19.28], [1.98, 5.7, 20.11], [1.98, 3.42, 20.88], [1.98, 5.67, 22.44], [1.95, 3.42, 23.31], [3.95, 4.55, 24.01], [3.95, 6.85, 6.5], [1.97, 7.99, 7.24], [3.95, 9.13, 8.08], [1.98, 7.99, 9.59], [3.95, 9.13, 10.41], [0.0, 6.85, 11.22], [0.0, 9.13, 12.84], [0.0, 6.85, 13.65], [1.98, 7.99, 14.45], [0.0, 6.85, 16.07], [1.98, 7.99, 16.87], [0.0, 9.13, 17.68], [1.98, 7.99, 19.28], [0.0, 9.13, 20.13], [0.01, 6.86, 20.91], [0.01, 9.15, 22.5], [0.05, 6.83, 23.31], [1.99, 7.92, 24.0], [1.97, 10.27, 6.5], [3.95, 11.41, 7.24], [1.98, 12.55, 8.08], [0.0, 11.41, 9.59], [1.97, 12.55, 10.41], [1.98, 10.27, 11.22], [1.98, 12.55, 12.84], [1.98, 10.27, 13.65], [0.0, 11.41, 14.45], [1.98, 10.27, 16.07], [0.0, 11.41, 16.87], [1.98, 12.55, 17.68], [0.0, 11.4, 19.29], [1.98, 12.54, 20.13], [1.98, 10.26, 20.94], [1.98, 12.55, 22.46], [1.94, 10.27, 23.38], [3.93, 11.46, 24.03], [2.97, 12.45, 36.7], [1.0, 0.12, 35.44], [2.97, 12.45, 34.03], [0.99, 0.13, 32.67], [2.97, 12.45, 31.33], [1.0, 0.14, 29.95], [2.98, 12.46, 28.59], [1.01, 0.09, 27.18], [3.01, 12.34, 25.88], [2.97, 1.49, 36.7], [1.0, 2.86, 35.44], [2.97, 1.5, 34.03], [0.99, 2.86, 32.67], [2.97, 1.49, 31.33], [0.99, 2.86, 29.95], [2.98, 1.5, 28.56], [1.01, 2.86, 27.17], [2.95, 1.45, 25.89], [2.97, 4.23, 36.7], [1.0, 5.6, 35.44], [2.97, 4.23, 34.03], [0.99, 5.6, 32.67], [2.97, 4.23, 31.33], [0.99, 5.59, 29.96], [2.96, 4.22, 28.58], [0.97, 5.63, 27.21], [3.03, 4.28, 25.94], [2.97, 6.97, 36.7], [1.0, 8.34, 35.44], [2.97, 6.97, 34.03], [0.99, 8.34, 32.67], [2.97, 6.97, 31.33], [0.99, 8.33, 29.99], [2.96, 6.96, 28.62], [0.97, 8.35, 27.28], [2.88, 7.05, 25.94], [2.97, 9.71, 36.7], [1.0, 11.08, 35.44], [2.97, 9.71, 34.03], [0.99, 11.08, 32.67], [2.97, 9.71, 31.33], [1.0, 11.1, 29.99], [2.96, 9.71, 28.68], [1.01, 11.06, 27.26], [2.99, 9.69, 26.01]], "relaxed_positions_A": [[3.95, 0.0, 6.5], [1.97, 1.14, 7.24], [3.95, 2.28, 8.08], [1.98, 1.14, 9.59], [3.95, 2.28, 10.41], [0.0, 13.69, 11.22], [0.0, 2.28, 12.84], [0.0, 13.69, 13.65], [1.98, 1.14, 14.45], [0.0, 13.69, 16.07], [1.98, 1.14, 16.87], [0.0, 2.28, 17.68], [1.98, 1.13, 19.29], [-0.0, 2.28, 20.09], [0.0, 13.69, 20.91], [0.0, 2.28, 22.46], [0.03, 0.01, 23.3], [2.0, 1.17, 24.03], [1.97, 3.42, 6.5], [3.95, 4.56, 7.24], [1.98, 5.71, 8.08], [0.0, 4.56, 9.59], [1.97, 5.7, 10.41], [1.98, 3.42, 11.22], [1.98, 5.7, 12.84], [1.98, 3.42, 13.65], [0.0, 4.56, 14.45], [1.98, 3.42, 16.07], [0.0, 4.56, 16.87], [1.98, 5.7, 17.68], [0.0, 4.57, 19.29], [1.98, 5.71, 20.09], [1.97, 3.42, 20.89], [1.98, 5.68, 22.47], [1.94, 3.42, 23.28], [3.94, 4.54, 24.04], [3.95, 6.85, 6.5], [1.97, 7.99, 7.24], [3.95, 9.13, 8.08], [1.98, 7.99, 9.59], [3.95, 9.13, 10.41], [0.0, 6.85, 11.22], [0.0, 9.13, 12.84], [0.0, 6.85, 13.65], [1.98, 7.99, 14.45], [0.0, 6.85, 16.07], [1.98, 7.99, 16.87], [0.0, 9.13, 17.68], [1.98, 7.99, 19.3], [0.0, 9.13, 20.12], [0.01, 6.86, 20.92], [0.01, 9.15, 22.54], [0.05, 6.83, 23.31], [2.0, 7.93, 24.08], [1.97, 10.27, 6.5], [3.95, 11.41, 7.24], [1.98, 12.55, 8.08], [0.0, 11.41, 9.59], [1.97, 12.55, 10.41], [1.98, 10.27, 11.22], [1.98, 12.55, 12.84], [1.98, 10.27, 13.65], [0.0, 11.41, 14.45], [1.98, 10.27, 16.07], [0.0, 11.41, 16.87], [1.98, 12.55, 17.68], [0.0, 11.4, 19.3], [1.98, 12.54, 20.1], [1.98, 10.26, 20.95], [1.97, 12.55, 22.49], [1.95, 10.28, 23.36], [3.92, 11.47, 24.09], [2.96, 12.45, 36.74], [0.98, 0.13, 35.49], [2.96, 12.46, 34.08], [0.98, 0.13, 32.72], [2.96, 12.46, 31.38], [0.98, 0.15, 29.99], [2.97, 12.48, 28.62], [1.0, 0.11, 27.22], [3.01, 12.36, 25.92], [2.96, 1.5, 36.74], [0.98, 2.87, 35.49], [2.96, 1.51, 34.08], [0.98, 2.87, 32.72], [2.96, 1.5, 31.38], [0.98, 2.87, 29.99], [2.96, 1.51, 28.6], [0.99, 2.87, 27.22], [2.92, 1.46, 25.94], [2.96, 4.24, 36.74], [0.98, 5.61, 35.49], [2.96, 4.24, 34.08], [0.98, 5.61, 32.72], [2.96, 4.24, 31.38], [0.98, 5.6, 30.01], [2.95, 4.23, 28.62], [0.96, 5.64, 27.27], [3.03, 4.3, 25.97], [2.96, 6.98, 36.74], [0.98, 8.35, 35.49], [2.96, 6.98, 34.08], [0.98, 8.35, 32.72], [2.96, 6.98, 31.38], [0.97, 8.34, 30.04], [2.94, 6.96, 28.65], [0.95, 8.36, 27.34], [2.84, 7.06, 25.97], [2.96, 9.72, 36.74], [0.98, 11.09, 35.49], [2.96, 9.72, 34.08], [0.98, 11.09, 32.72], [2.96, 9.72, 31.38], [0.98, 11.11, 30.03], [2.95, 9.72, 28.72], [0.99, 11.08, 27.31], [2.97, 9.7, 26.05]], "largest_force_eV_per_A": 0.046}, "run_times": ["structure search with the learned potential PET-MAD and D3 (117 atoms): 153 s on 16 vCPUs (AMD EPYC).", "r²SCAN+rVV10 potentials and edges of a bulk crystal in our DFT code (3 atoms): 4 s on 16 vCPUs (AMD EPYC).", "HSE06 band edges of a bulk crystal in our DFT code (3 atoms): 6 s on 16 vCPUs (AMD EPYC).", "r²SCAN+rVV10 relaxation of a slab in our DFT code, 3 runs (45 to 117 atoms): 57 to 1,026 s each on 16 vCPUs (Intel Xeon).", "r²SCAN+rVV10 single point of a slab in our DFT code, 3 runs (45 to 117 atoms): 36 to 357 s each on 16 vCPUs (Intel Xeon)."]}